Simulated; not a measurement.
{"reaction": "Si(CH3)2(NH2)2 + NH3 → Si(CH3)(NH2)3 + CH4", "what": "Protolysis in the gas: the NH2 of NH3 takes the place of CH3 on Si, and that leaves with its H.", "about": "One reaction of two uncharged molecules in the gas. The first is a precursor for atomic layer or chemical vapour deposition, a fragment of one or the product of its earlier exchanges, and the other a co-reactant, etchant, by-product or radical that it may meet. Such reactions run where doses overlap, and are only analogues of those on a surface. The reaction was listed by rule, so the same pair may react faster in another way, and its molecules may never have been made. Each is taken as a monomer, though some, such as BH3 and many of Al's, dimerise. Formulas show which atoms are joined, and no multiple bonds.", "method": {"program": "PySCF 2.15.1, in Gaussian basis sets with density fitting. Elements beyond Kr have scalar-relativistic core potentials, and lighter ones no relativity.", "search": "The learned potential OrbMol-v2 searched each molecule's shapes, conformers and spins. It sought the path from random guesses with the bonds half made, and by drawing the free molecules together, and followed each saddle down on both sides. Isomers of one complex are taken to interconvert freely.", "structures": "The lowest few forms of each molecule and the lowest path's saddles were relaxed in ωB97X-D3(BJ), in def2-TZVP with def2-SVP on C and H. So were that path's intermediates, and the reactants' complex and the deepest one where the potential binds them by over 34 kJ/mol, in one whole spin. That functional also gave the harmonic vibrations (by finite differences), the dipoles, the Mayer bond orders and the Hirshfeld charges, whose free atoms are spherical, spin-restricted Hartree–Fock ones.", "energies": "Single points on those structures in def2-TZVPD, with no counterpoise correction. ωB97M-V is the main method, and each molecule has the spin that is lowest in it. Open shells are unrestricted, and so is a singlet saddle, pair's complex or molecule with a partly filled d shell, where ωB97X-D3(BJ) finds that lower. Those states were tested for stability only in that functional, from which the others start. The d⁰ molecules of Cr, Ru and Os were tested too, unless a doubt says otherwise, but are taken as open shells only where all four functionals prefer that by 8 kJ/mol or more, since exact exchange favours it. Other singlet molecules are restricted and untested. r²SCAN has no exact exchange, and usually puts barriers too low. Spin–orbit coupling is left out, but for the levels of free O, OH and halogen atoms, which are from separate first-order PBE0 runs in our DFT code.", "CCSD(T)": "On restricted Hartree–Fock orbitals with a frozen core, in def2-TZVPP, plus MP2's change on going to def2-QZVPP. It isn't extrapolated to a complete basis. Transition metals' outer s and p shells, and the d shells of Ga to Br and In to I, are correlated in these valence bases with no counterpoise correction, which overbinds their saddles and complexes (by up to 26 kJ/mol, or 39%, in a few tests in MP2).", "thermal_terms": "Ideal gases at 1 bar, of rigid rotors with unscaled harmonic vibrations, each in one conformer. The entropy of modes under about 100 cm⁻¹ is damped by Grimme's formula. All the methods share these terms.", "rates": "Transition-state theory from the free reactants over each saddle, with Eckart's tunnelling. That is in series with their meeting, as hard spheres 5 Å across, and with the products' parting, by detailed balance with such a meeting (or for a single product, with its falling apart at kT/h). They're forward rates, in the limit of high pressure, with any complex in a steady state. An error of 10 kJ/mol changes one eightfold at 300 °C. The shared entropies' error can be tenfold too, and isn't in the spread."}, "known_errors": ["Against measurements on small molecules, ωB97M-V missed three of our five marks. Its reaction enthalpies are off by 7 kJ/mol on average (8%) in 27 cases with no transition metal, which passed, and by 20 (24%) in 14 with one, which missed. Its 16 rates of abstraction are off threefold on average, which passed. Its 12 other rates are off twentyfold, and their changes between like cases by 106%, which missed. The worst are its only two of transition metals: Ti(NMe2)4 with NH3 is ten million times too slow, for no known reason, and Fe(CO)4 with H2, which changes spin, 20,000 times too fast. Its 20 activation energies are off by 7 kJ/mol (42%), which missed. In that order CCSD(T), which lacks that Ti case, is off by 6%, 16%, elevenfold, eightfold and 21%. Four more cases have no calculated rate. Nearly all the rates are of silanes and germanes, and none is of Mo, W, Ru, Rh or Ir, nor of an exchange between centres, a silylation, an addition to an oxo or a transfer of O.", "In 47 random cases with a rate, most of them small, a separate search from other random starts gave one over ten times higher in 1 (2%), by 300,000 times, and over ten times lower in 2.", "DFT refines only the potential's lowest saddle for a stage, unless that fails. "], "molecules": {"Si(CH3)2(NH2)2": {"spin": "singlet", "reacting_bonds": ["Si–C 1.87 Å, order 1.11"], "charges_e": ["Si +0.43"], "dipole_D": 0.1, "symmetry_number": 2}, "NH3": {"spin": "singlet", "reacting_bonds": ["H–N 1.01 Å, order 1.00"], "dipole_D": 1.7, "symmetry_number": 3}, "Si(CH3)(NH2)3": {"spin": "singlet", "reacting_bonds": ["Si–N 1.72 Å, order 1.21"], "charges_e": ["Si +0.45"], "dipole_D": 0.77, "symmetry_number": 1}, "CH4": {"spin": "singlet", "reacting_bonds": ["H–C 1.10 Å, order 1.00"], "dipole_D": 0.0, "symmetry_number": 12}}, "reaction_enthalpy_at_298_K_kJ_mol": {"ωB97M-V": -69.6, "PW6B95-D3(BJ)": -70.9, "PBE0-D3(BJ)": -65.7, "r²SCAN-D4": -70.7, "CCSD(T)": -69.9, "range": "5.2 kJ/mol, 7% of their mean size", "signs": "agree"}, "of_which_zero_point_kJ_mol": 1.2, "reaction_entropy_at_298_K_J_mol_K": -13.8, "ωB97M-V_reaction_free_energy_at_1_bar_kJ_mol": {"100 °C": -64.5, "200 °C": -63.0, "300 °C": -61.6, "400 °C": -60.1}, "paths": [{"whole_spin": "singlet", "tries": 196, "path": "The lowest found. A lower one may exist.", "stages": [{"saddle_between": "the reactants' complex and the products' complex, by descents on the potential, whose saddle is like this one", "imaginary_mode_cm-1": "1111i", "enthalpy_over_the_free_reactants_at_298_K_kJ_mol": {"ωB97M-V": 172.6, "PW6B95-D3(BJ)": 172.0, "PBE0-D3(BJ)": 163.6, "r²SCAN-D4": 160.2, "CCSD(T)": 178.3, "range": "18.1 kJ/mol, 11% of their mean size", "signs": "agree"}, "of_which_zero_point_kJ_mol": 1.3, "entropy_at_298_K_J_mol_K": -169.3, "parting": ["Si–C 2.43 Å, order 0.53", "H–N 1.16 Å, order 0.58"], "forming": ["Si–N 1.88 Å, order 0.70", "H–C 1.58 Å, order 0.37"], "other_bonds_between_the_two": ["Si–H 1.97 Å, order 0.14"], "charge_on_the_first_reactants_atoms_e": -0.2, "structure_Å": "C 0.00 0.00 0.00; H -0.83 -0.15 -0.71; H 0.56 0.89 -0.34; H -0.44 0.25 0.98; Si 1.11 -1.54 0.12; C 2.57 -3.47 0.07; H 2.27 -4.43 -0.40; H 2.39 -3.60 1.16; H 3.67 -3.39 -0.04; N -0.09 -2.71 0.44; H 0.12 -3.67 0.67; H -1.02 -2.43 0.68; N 2.38 -0.87 1.07; H 3.13 -1.42 1.45; H 2.26 0.02 1.53; N 1.67 -1.66 -1.67; H 2.21 -2.55 -1.16; H 0.94 -1.88 -2.34; H 2.26 -0.90 -2.00"}]}], "rates": {"°C": [100, 200, 300, 400], "log10_rate_constant_cm3_per_molecule_and_s": {"ωB97M-V": [-39.0, -33.9, -30.4, -28.0], "PW6B95-D3(BJ)": [-38.9, -33.8, -30.4, -27.9], "PBE0-D3(BJ)": [-37.7, -32.9, -29.6, -27.3], "r²SCAN-D4": [-37.3, -32.5, -29.3, -27.0], "CCSD(T)": [-39.8, -34.5, -31.0, -28.4], "range": [2.5, 2.0, 1.7, 1.4]}, "ωB97M-V_log10_chance_per_collision": [-29.8, -24.7, -21.3, -18.9], "ωB97M-V_limited_at_300_°C_by": "a saddle", "ωB97M-V_tunnelling_factor_at_the_highest_saddle": [2.5, 1.7, 1.4, 1.3]}, "run_times": ["search over shapes, conformers and spins, with the learned potential OrbMol-v2, 4 runs (4 to 15 atoms): 9 to 54 s each on 4 vCPUs (AMD EPYC, Intel Xeon).", "ωB97X-D3(BJ) relaxations and vibrations, and single points in four functionals, in PySCF, 2 runs (14 to 15 atoms): 269 to 522 s each on 8 vCPUs (AMD EPYC).", "ωB97X-D3(BJ) relaxations and vibrations, and single points in four functionals, in PySCF, 2 runs (4 to 5 atoms): 15 to 16 s each on 4 vCPUs (AMD EPYC).", "search for a reaction's path, with the learned potential OrbMol-v2, 2 runs (19 atoms): 919 to 1,006 s each on 16 vCPUs (AMD EPYC).", "ωB97X-D3(BJ) saddle search and vibrations, and single points in four functionals, in PySCF (19 atoms): 631 s on 8 vCPUs (AMD EPYC).", "CCSD(T) in a triple-zeta basis, and MP2 in that and a quadruple-zeta one, in PySCF, 2 runs (15 to 19 atoms): 1,041 to 1,606 s each on 16 vCPUs (AMD EPYC).", "CCSD(T) in a triple-zeta basis, and MP2 in that and a quadruple-zeta one, in PySCF, 2 runs (4 to 5 atoms): 7 to 8 s each on 4 vCPUs (AMD EPYC).", "CCSD(T) in a triple-zeta basis, and MP2 in that and a quadruple-zeta one, in PySCF (14 atoms): 524 s on 8 vCPUs (AMD EPYC)."]}